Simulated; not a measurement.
{"formula": "Sc3Pt4Al4", "space_group": "Immm", "property": "Bader charges", "method": {"name": "r²SCAN, with Bader's analysis of the density", "program": "our DFT code", "known_error": "In our tests on over 100 crystals, our DFT code's and VASP's mean charges of an element differed by 0.01 e in the median, and by about 0.3 e at most, in perchlorates, where our DFT code's match a calculation with all the electrons."}, "notes": ["Sites are numbered by element in the order of the structure's list, and are given only where an element's atoms differ by 0.05 e or more.", "A Bader charge is not an oxidation state: in a salt it's usually smaller, and in an alloy it also counts how the atoms share the space.", "Our own script averages the atoms' charges, and gives any maximum of the density on a bond between two like atoms of a non-metal or metalloid to those atoms.", "Electrons between the atoms, as in an electride, count as an atom's unless the density has a maximum there.", "The values leave out spin–orbit coupling."], "structure": {"cell": {"a": 4.008, "b": 7.008, "c": 13.649}, "sites": [["Sc", "2a", 0, 0, 0], ["Sc", "4j", 0.5, 0, 0.3834], ["Pt", "4h", 0, 0.1994, 0.5], ["Pt", "4i", 0, 0, 0.216], ["Al", "8l", 0, 0.2989, 0.3236]], "relaxed_in": "r²SCAN", "starting_structure": "a guess, made by putting other elements into a known structure and scaling its cell"}, "values": {"mean_charges_e": {"Sc": 1.67, "Pt": -3.1, "Al": 1.85}, "charges_of_unlike_sites_e": {"Sc1": 1.73, "Sc2": 1.63, "Pt1": -2.43, "Pt2": -3.77}, "mean_basin_volumes_Å3": {"Sc": 11.2, "Pt": 32.6, "Al": 6.9}}, "ground_state": {"method": "r²SCAN", "program": "our DFT code", "energy_above_hull_meV_per_atom": 87, "magnetic_order": "none"}, "run_times": {"this_property": ["Our DFT code, r²SCAN single point with Bader charges (11 atoms, 480 k-points): 33 s on 4 vCPUs (AMD EPYC)."]}}